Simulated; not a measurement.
{"formula": "RbGd(NH2)4", "space_group": "C2/c", "property": "refractive index and optical absorption", "method": {"name": "r²SCAN by independent particles, moved to HSE06's gap, without excitons, local fields, phonons or spin–orbit coupling", "program": "dft", "known_error": "We have no test on magnets, and in our tests on 54 other crystals with direct gaps over 1.2 eV, it missed the refractive index measured below the gap by 3% on average."}, "notes": ["In a magnet one shift for all transitions is crude, and those within an ion's own shell, which colour many such crystals, are missing. r²SCAN misplaces the f levels of Gd, so the transitions from or to them are unreliable.", "The onsets share the error of HSE06's gap. In our tests on 150 semiconductors to which it gave 1 to 4 eV, HSE06 missed the measured gap by 0.3 eV on average, and was up to about 1 eV too narrow in ionic ones.", "The remaining notes are on the crystal's structure and ground state.", "The gap in r²SCAN is typically 20 to 30% too narrow, by our tests.", "r²SCAN can choose the wrong magnetic order, or give one to a crystal that really has none."], "values": {"refractive_index_at_long_wavelengths": 1.66, "electronic_permittivity": 2.75, "refractive_index_at_589_nm": 1.69, "refractive_index_at_589_nm_by_polarisation": {"at 45° from a": 1.66, "at 18° from c": 1.7, "along b": 1.7}, "birefringence_at_long_wavelengths": 0.032, "birefringence_at_589_nm": 0.041, "abbe_number": 31, "onset_of_direct_absorption_at_1_per_μm_eV": 4.14, "onset_above_band_gap_eV": 0.14, "onset_of_direct_absorption_at_10_per_μm_eV": 5.43, "direct_absorption_at_589_nm_per_μm": 0, "efficiency_of_an_ideal_solar_cell_0.5_μm_thick_by_direct_absorption_percent": 0.0}, "structure": {"cell": {"a": 7.322, "b": 17.286, "c": 5.907, "beta": 116.94}, "sites": [["Rb", "4e", 0, 0.1925, 0.25], ["Gd", "4e", 0, 0.433, 0.25], ["N", "8f", 0.207, 0.4565, 0.6999], ["N", "8f", 0.2086, 0.3377, 0.1868], ["H", "8f", 0.1494, 0.0206, 0.2286], ["H", "8f", 0.1485, 0.1462, 0.7841], ["H", "8f", 0.1532, 0.3086, 0.0183], ["H", "8f", 0.2087, 0.4214, 0.8399]], "relaxed_in": "r²SCAN", "starting_structure": "a guess, made by putting other elements into another crystal's structure, and relaxing or resizing it with learned potentials"}, "ground_state": {"method": "r²SCAN", "program": "dft", "energy_above_hull_meV_per_atom": 0, "magnetic_order": "antiferromagnetic"}, "notes_on_the_results": {"notes": ["Every transition is moved up by 0.92 eV, which makes the least direct gap 4.09 eV, as in HSE06. The band gap in HSE06 is 4.00 eV, and without phonons nothing is absorbed between the two.", "The transition across r²SCAN's least direct gap, at Γ, is weak: its Kane energy 2|p|²/m is 0.56 eV, as a mean over polarisations. The first transition at that point whose mean Kane energy is 1 eV or more lies 0.05 eV higher.", "Some polarisation reaches 1 per μm at 4.10 eV, and at 4.38 eV all of them do, a spread of 0.28 eV. The first polarisation lies nearly perpendicular to the ab plane and the last at 14° from a, 85° apart.", "Up to 11 eV, the mean ε₂, smoothed by 0.1 eV, has peaks of 2.1 at 6.4 eV and 1.8 at 8.7 eV."]}, "run_times": {"this_property": ["HSE06 single point with band energies (28 atoms, 20 k-points, bands at 5 k-points, spin-polarised): 35 s on 16 vCPUs (AMD EPYC).", "r²SCAN single point with independent-particle optics (28 atoms, 135 k-points, 155 bands, k·p interpolation between the k-points, spin-polarised): 2.7 min on 16 vCPUs (Intel Xeon).", "r²SCAN single point with independent-particle optics (28 atoms, 135 k-points, 1 k-point for the optics, 66 empty bands, spin-polarised): 51 s on 16 vCPUs (AMD EPYC).", "Together these used 66 vCPU-minutes."]}}